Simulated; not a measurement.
{"formula": "Ni7Si8", "space_group": "P2/m", "property": "Bader charges", "method": {"name": "r²SCAN, with Bader's analysis of the density", "program": "our DFT code", "known_error": "In our tests on over 100 crystals, our DFT code's and VASP's mean charges of an element differed by 0.01 e in the median, and by about 0.3 e at most, in perchlorates, where our DFT code's match a calculation with all the electrons."}, "notes": ["Sites are numbered by element in the order of the structure's list, and are given only where an element's atoms differ by 0.05 e or more.", "A Bader charge is not an oxidation state: in a salt it's usually smaller, and in an alloy it also counts how the atoms share the space.", "Our own script averages the atoms' charges, and gives any maximum of the density on a bond between two like atoms of a non-metal or metalloid to those atoms.", "Electrons between the atoms, as in an electride, count as an atom's unless the density has a maximum there."], "values": {"mean_charges_e": {"Ni": -0.53, "Si": 0.46}, "charges_of_unlike_sites_e": {"Ni1": -0.64, "Ni2": -0.35, "Ni3": -0.58, "Ni4": -0.52, "Ni5": -0.55, "Si1": 0.47, "Si2": 0.38, "Si3": 0.53, "Si4": 0.48}, "mean_basin_volumes_Å3": {"Ni": 11.7, "Si": 12.7}}, "structure": {"cell": {"a": 4.695, "b": 3.648, "c": 10.921, "beta": 101.71}, "sites": [["Ni", "1a", 0, 0, 0], ["Ni", "1d", 0.5, 0, 0], ["Ni", "1f", 0, 0.5, 0.5], ["Ni", "2m", 0.3917, 0, 0.2176], ["Ni", "2n", 0.1303, 0.5, 0.2946], ["Si", "2m", 0.1374, 0, 0.8082], ["Si", "2m", 0.2593, 0, 0.4375], ["Si", "2n", 0.2716, 0.5, 0.0788], ["Si", "2n", 0.3486, 0.5, 0.6783]], "relaxed_in": "r²SCAN", "starting_structure": "a guess, made by putting other elements into another crystal's structure, and relaxing or resizing it with learned potentials"}, "ground_state": {"method": "r²SCAN", "program": "our DFT code", "energy_above_hull_meV_per_atom": 50, "magnetic_order": "none"}, "run_times": {"this_property": ["Our DFT code, r²SCAN single point with Bader charges (15 atoms, 480 k-points): 30 s on 16 vCPUs (AMD EPYC)."]}}